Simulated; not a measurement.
{"series": "Adsorption of the fluoromethanes on bare rutile TiO₂(110)", "what_changes": "the number of F", "about": "These values are gathered from the members' own records, and the series may have further members that aren't given here. A pair of members is compared in the methods that have both. The methods disagree on it if two put it in opposite orders, each by more than any stated margin, and it's otherwise too close to tell if one is within that margin. Signs are counted likewise. A percentage is null where the mean size is within the margin. Agreement between methods doesn't show that they're right.", "quantities": [{"quantity": "adsorption energy, in eV", "methods_and_checks": ["Plane-wave PAW DFT, with one adsorbate in a periodic slab's cell. A learned potential proposed the poses, r²SCAN+rVV10 relaxed the best, and the other functionals took its lowest structure, which they relaxed again on metals and left as it was elsewhere, so another form may be lower in them. Each value is for the lowest structure found in which the adsorbate stays whole, counted from the clean slab and the free adsorbate, and is negative for binding. A member that reacted in every start, or in effect in its lowest structure, is missing. Reactions weren't searched for and no barrier was calculated, so a member with no remark on a lower product may be only metastable too. Members can also differ in their cell, as each one's coverage shows, and unlike surfaces in their slab's thickness and in how fully they're ended."], "members": [{"member": "CH4", "note": "0.9 per nm²; C partly bonded to the surface's Ti at 3.02 Å", "r²SCAN+rVV10": -0.3, "rev-vdW-DF2": -0.23, "RPBE-D3": -0.3, "HSE06-D3": -0.33, "ωB97M-V": -0.32}, {"member": "CHF3", "note": "0.9 per nm²; F bonded to the surface's Ti at 2.51 Å; its class is unchecked against measurements", "r²SCAN+rVV10": -0.67, "rev-vdW-DF2": -0.48, "RPBE-D3": -0.34, "HSE06-D3": -0.52, "ωB97M-V": -0.66}, {"member": "CF4", "note": "0.9 per nm²; F partly bonded to the surface's Ti at 2.65 Å; its class is unchecked against measurements", "r²SCAN+rVV10": -0.43, "rev-vdW-DF2": -0.28, "RPBE-D3": -0.15, "HSE06-D3": -0.3, "ωB97M-V": -0.42}], "agreement": {"margin": 0.05, "all methods": {"on_each_member's_sign": {"agree": 3, "disagree": 0}, "on_each_pair's_order": {"agree": 1, "disagree": 1, "too_close_to_tell": 1}}, "rev-vdW-DF2 against r²SCAN+rVV10": {"on_each_member's_sign": {"agree": 3, "disagree": 0}, "on_each_pair's_order": {"agree": 2, "disagree": 0, "too_close_to_tell": 1}, "mean_difference": 0.137, "mean_absolute_difference_as_percent_of_the_mean_size": 29.3, "mean_absolute_difference_in_changes_between_members_as_percent_of_their_mean_size": 32.4}, "RPBE-D3 against r²SCAN+rVV10": {"on_each_member's_sign": {"agree": 3, "disagree": 0}, "on_each_pair's_order": {"agree": 1, "disagree": 1, "too_close_to_tell": 1}, "mean_difference": 0.203, "mean_absolute_difference_as_percent_of_the_mean_size": 43.6, "mean_absolute_difference_in_changes_between_members_as_percent_of_their_mean_size": 89.2}, "HSE06-D3 against r²SCAN+rVV10": {"on_each_member's_sign": {"agree": 3, "disagree": 0}, "on_each_pair's_order": {"agree": 2, "disagree": 0, "too_close_to_tell": 1}, "mean_difference": 0.0833, "mean_absolute_difference_as_percent_of_the_mean_size": 22.1, "mean_absolute_difference_in_changes_between_members_as_percent_of_their_mean_size": 48.6}, "ωB97M-V against r²SCAN+rVV10": {"on_each_member's_sign": {"agree": 3, "disagree": 0}, "on_each_pair's_order": {"agree": 3, "disagree": 0}, "mean_difference": 0.0, "mean_absolute_difference_as_percent_of_the_mean_size": 2.9, "mean_absolute_difference_in_changes_between_members_as_percent_of_their_mean_size": 8.1}}}]}